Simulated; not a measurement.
{"material": "C2/m AlNbO₄(110) on Pm-3m LaAlO₃(110)", "family": "junctions of semiconductors and insulators", "design": {"substrate": "LaAlO3 Pm-3m", "film": "AlNbO4", "fit": 1}, "method": "One abrupt interface between two stoichiometric slabs in vacuum, at 0 K, with the film strained to the substrate. Indices are on the axes of each space group's standard setting. Each crystal was relaxed beforehand in r²SCAN+rVV10 in VASP. The learned potential PET-MAD ranked its faces and endings, and with D3 chose the arrangement, and but for magnetic metals and some other magnets set the film's thinning and inner displacements and each slab's far face, which DFT holds as they are. r²SCAN+rVV10 in our DFT code (PAW, 480 eV, dipole correction) relaxed up to 6 Å on each side of the interface, and the same atoms of each slab alone, for up to three pairs of endings. The values are those of the pair with the highest work of separation less the cost of its two cuts, which is the potential's less what the bare slabs gain in DFT. Band edges are those of the unstrained bulk crystals in HSE06, plus any spin–orbit shift from r²SCAN in VASP, lined up by the atoms' potentials in each slab's middle, and followed to the interface along any field there.", "check_against_measurements": {"summary": "The valence offsets were compared with published measurements on 103 pairs, whatever face was measured, and the conduction offsets on 40, many of them derived from measured gaps. They were 0.91 and 0.93 eV off (root mean square). Half of the valence offsets were within 0.38 eV, but 19 missed by over 1 eV, and the worst by 3.9 eV. Sorted afterwards, those with a face that is said to be made neutral by a partly filled plane, or with a warning of a field, did no better than predicting no change, and those with a gap of over 6 eV were about 1.2 eV off. The work and the dipole are unchecked. About a fifth of the library was added after this comparison: most of its magnets, ordered alloys and semimetals, every crystal of over 24 atoms, and those with Pr, Nd or a noble gas.", "properties": {"valence offset": {"bar": "missed, with a mean error in a change of 0.92 eV, against a bar of 0.35 and 1.76 for predicting no change", "least_change_taken_as_resolved": "0.95 eV"}, "conduction offset": {"bar": "missed, with a mean error in a change of 0.70 eV, against a bar of 0.35 and 1.42 for predicting no change", "least_change_taken_as_resolved": "0.95 eV"}}}, "known_limit": "Our DFT code often warns that a k-mesh, which is shifted off Γ, lacks the crystal's symmetry. For 107 bulk crystals with that warning, the HSE06 gaps were within 0.1 eV of VASP's. Its effect on the slabs is untested.", "warnings": ["Nothing tests how far the two crystals would react in time, or whether this interface could be grown. Other faces, endings or oxygen contents can give very different values."], "caution": "Some of these results are doubtful; see the notes after them.", "substrate": {"formula": "LaAlO3", "space_group": "Pm-3m", "lattice_lengths_A": [3.775, 3.775, 3.775], "face": "(110)", "cells_in_the_ending": 1, "outer_planes_before_relaxing": "O, LaAlO at 1.3 Å, O₂ at 2.7 Å (the cut goes through a plane of O₂, and leaves it partly filled, with O)", "on_the_relaxed_bare_face": "each element's outermost atom lies at a depth of 0.0 Å for O, 0.9 Å for La and 1.1 Å for Al", "hse06_gap_eV": 4.87, "r2scan_rvv10_gap_without_spin_orbit_coupling_eV": 4.0, "spin_orbit_coupling_included": true, "bare_ionisation_energy_eV": 7.39, "bare_electron_affinity_eV": 2.52}, "film": {"formula": "AlNbO4", "space_group": "C2/m", "lattice_lengths_A": [12.107, 3.755, 6.469], "face": "(110)", "cells_in_the_ending": 1, "outer_planes_before_relaxing": "O, AlO at 0.4 Å, NbO₂ at 0.9 Å, NbO₂ at 1.6 Å", "on_the_relaxed_bare_face": "each element's outermost atom lies at a depth of 0.0 Å for O, 0.7 Å for Al and 0.9 Å for Nb", "note": "The lattice lengths are the unstrained crystal's, and the bare levels the strained film's.", "hse06_gap_eV": 5.12, "r2scan_rvv10_gap_without_spin_orbit_coupling_eV": 4.04, "spin_orbit_coupling_included": true, "bare_ionisation_energy_eV": 8.35, "bare_electron_affinity_eV": 3.24}, "fit": "1 cell of AlNbO₄(110) on 2 of LaAlO₃(110), with [1-10] along [1-11], in 40.3 Å² and 142 atoms; the film is strained by +4.0% and −1.1% in the plane and −1.2% along its normal", "values": {"valence_offset_eV": -0.34, "conduction_offset_eV": -0.09, "work_of_separation_J_per_m2": 2.07, "shortest_distance_across_A": 1.86, "interface_dipole_eV": 0.62, "alignment": "between types I and II, as the two conduction edges are nearly level"}, "standard_errors": {}, "definitions": {"valence_offset_eV": "The film's valence edge less the substrate's.", "conduction_offset_eV": "The film's conduction edge less the substrate's.", "work_of_separation_J_per_m2": "The energy to part the interface into two relaxed slabs, with the film still strained.", "shortest_distance_across_A": "The shortest distance between an atom of the substrate and one of the film.", "interface_dipole_eV": "How far joining raises the film's levels against the substrate's, from where a common vacuum level puts them."}, "search": ["the learned potential PET-MAD, with D3's dispersion, relaxed 32 placings, and has a work of separation of 2.20 J/m² for this one", "LaAlO₃ ends, before relaxing and in one cell of its face, in O, LaAlO at 1.3 Å, O₂ at 2.7 Å (the cut goes through a plane of O₂, and leaves it partly filled, with O)", "AlNbO₄ ends, before relaxing and in one cell of its face, in O, AlO at 0.4 Å, NbO₂ at 0.9 Å, NbO₂ at 1.6 Å"], "other_endings": [], "bonding": "shortest distance across 1.86 Å (O–Al, the film's atom first); contacts within 1.17 times their covalent radii and 0.7 Å of both atoms' shortest: O–Al 2.5 per nm² at 1.86 Å, Nb–O 5.0 per nm² at 1.96 Å, O–La 9.9 per nm² at 2.42–2.96 Å", "structure": {"cell_A": [[3.775, 5.338, 0.0], [-3.775, 5.338, 0.0], [0.0, 0.0, 53.76]], "symbols": "O La Al O O O La Al O O O La Al O O O La Al O O O La Al O O O La Al O O O La Al O O O La Al O O O La Al O O O La Al O O O La Al O O O La Al O O O La Al O O O La Al O O O O Al O Nb O O Nb O Al O O O O Al O Nb O O Nb O Al O O O O Al O Nb O O Nb O Al O O O O Al O Nb O O Nb O Al O O O O Al O Nb O O Nb O Al O O O O Al O Nb O O Nb O Al O O", "substrate_atoms": 70, "positions_from_the_learned_potential_A": [[1.89, 4.32, 7.31], [0.0, 5.28, 8.28], [1.89, 2.82, 8.39], [0.0, 2.53, 8.21], [-1.89, 6.62, 9.52], [1.89, 3.9, 9.84], [-0.0, 2.65, 11.02], [1.89, 5.34, 11.0], [0.0, 5.36, 11.0], [1.89, 4.06, 12.41], [-1.89, 6.72, 12.29], [0.0, 0.0, 13.67], [1.89, 2.67, 13.67], [0.0, 2.67, 13.67], [-1.89, 6.67, 15.01], [1.89, 4.0, 15.01], [-0.0, 2.67, 16.34], [-1.89, 5.34, 16.34], [0.0, 0.0, 16.34], [1.89, 4.0, 17.68], [-1.89, 6.67, 17.68], [0.0, 0.0, 19.01], [-1.89, 8.01, 19.01], [-0.0, 2.67, 19.01], [-1.87, 6.7, 20.4], [1.89, 4.01, 20.34], [-0.04, 2.68, 21.67], [-1.88, 5.32, 21.69], [0.01, 0.03, 21.65], [1.93, 4.06, 23.04], [-1.85, 6.55, 23.22], [0.0, 10.64, 24.3], [1.88, 2.76, 24.29], [0.05, 2.63, 24.19], [1.71, 3.83, 25.88], [-1.89, 4.32, 7.31], [0.0, 10.61, 8.28], [-1.89, 2.82, 8.39], [0.0, 7.87, 8.21], [1.89, 6.62, 9.52], [-1.89, 3.9, 9.84], [-0.0, 7.99, 11.02], [-1.89, 5.34, 11.0], [0.0, 0.02, 11.0], [-1.89, 4.06, 12.41], [1.89, 6.72, 12.29], [0.0, 5.34, 13.67], [1.89, 8.01, 13.67], [-0.0, 8.01, 13.67], [1.89, 6.67, 15.01], [-1.89, 4.0, 15.01], [0.0, 8.01, 16.34], [1.89, 5.34, 16.34], [0.0, 5.34, 16.34], [-1.89, 4.0, 17.68], [1.89, 6.67, 17.68], [0.0, 5.34, 19.01], [1.89, 8.01, 19.01], [0.0, 8.01, 19.01], [1.88, 6.67, 20.31], [-1.89, 4.03, 20.29], [0.03, 7.99, 21.68], [1.88, 5.35, 21.65], [-0.0, 5.32, 21.67], [-1.94, 3.9, 22.87], [1.85, 6.68, 22.92], [0.11, 5.37, 24.46], [-1.86, 2.65, 24.28], [-0.06, 7.96, 24.35], [-1.82, 4.16, 25.36], [0.16, 10.42, 46.45], [0.81, 7.72, 46.06], [-0.71, 8.9, 45.8], [1.47, 4.54, 46.02], [0.28, 5.85, 45.55], [-1.55, 7.2, 45.7], [-1.21, 4.7, 45.14], [-3.0, 6.07, 45.04], [-0.53, 1.99, 44.81], [-1.92, 3.11, 44.58], [0.12, 9.33, 44.23], [0.79, 6.33, 43.89], [-2.58, 5.91, 43.01], [-1.89, 3.1, 42.68], [0.28, 9.52, 42.39], [2.53, 5.15, 42.1], [1.22, 6.36, 42.0], [-0.53, 7.86, 41.88], [-0.22, 5.29, 41.5], [-1.98, 6.78, 41.36], [0.48, 2.67, 41.23], [-1.03, 3.66, 41.01], [-2.67, 4.71, 40.78], [1.8, 7.3, 40.44], [-1.64, 6.58, 39.45], [-0.95, 3.84, 39.11], [-2.58, 4.88, 38.88], [-0.32, 0.54, 38.66], [2.14, 7.1, 38.53], [0.38, 8.59, 38.39], [0.71, 6.02, 37.97], [-1.05, 7.51, 37.83], [1.42, 3.4, 37.7], [-0.1, 4.39, 37.48], [-1.73, 5.44, 37.25], [-1.05, 2.69, 36.91], [-0.7, 7.31, 35.92], [-0.02, 4.57, 35.58], [-1.65, 5.61, 35.35], [0.61, 1.27, 35.13], [-0.7, 2.5, 35.0], [-2.47, 3.98, 34.86], [1.65, 6.75, 34.44], [-0.12, 8.24, 34.3], [2.35, 4.13, 34.17], [0.83, 5.12, 33.95], [-0.8, 6.17, 33.72], [-0.11, 3.42, 33.38], [0.23, 8.05, 32.39], [0.91, 5.3, 32.05], [-0.72, 6.35, 31.83], [-2.23, 7.34, 31.6], [0.23, 3.23, 31.48], [-1.55, 4.73, 31.55], [-1.23, 2.17, 30.84], [0.85, 9.07, 30.85], [3.22, 4.84, 30.74], [1.72, 5.79, 30.43], [0.17, 6.88, 30.12], [0.73, 4.16, 29.83], [-2.34, 4.27, 29.11], [1.83, 5.77, 28.4], [0.0, 6.84, 28.32], [-1.47, 7.86, 28.27], [1.21, 3.85, 27.78], [-0.47, 5.46, 27.27], [-0.38, 2.92, 27.54], [-2.15, 4.4, 27.28], [-3.49, 5.65, 26.83], [2.57, 6.76, 27.09], [0.97, 7.89, 27.28], [2.03, 6.53, 25.43]], "relaxed_positions_A": [[1.89, 4.32, 7.31], [0.0, 5.28, 8.28], [1.89, 2.82, 8.39], [0.0, 2.53, 8.21], [-1.89, 6.62, 9.52], [1.89, 3.9, 9.84], [-0.0, 2.65, 11.02], [1.89, 5.34, 11.0], [0.0, 5.36, 11.0], [1.89, 4.06, 12.41], [-1.89, 6.72, 12.29], [0.0, 0.0, 13.67], [1.89, 2.67, 13.67], [0.0, 2.67, 13.67], [-1.89, 6.67, 15.01], [1.89, 4.0, 15.01], [0.0, 2.67, 16.34], [-1.89, 5.34, 16.34], [0.0, 0.0, 16.34], [1.89, 4.0, 17.68], [-1.89, 6.67, 17.68], [0.0, 0.0, 19.01], [-1.89, 8.01, 19.01], [0.0, 2.67, 19.01], [-1.88, 6.7, 20.41], [1.89, 4.01, 20.36], [-0.03, 2.68, 21.68], [-1.88, 5.32, 21.7], [0.01, 0.04, 21.68], [1.92, 4.07, 23.07], [-1.85, 6.55, 23.25], [0.01, 10.65, 24.32], [1.88, 2.77, 24.32], [0.06, 2.64, 24.22], [1.7, 3.83, 25.92], [-1.89, 4.32, 7.31], [0.0, 10.61, 8.28], [-1.89, 2.82, 8.39], [0.0, 7.87, 8.21], [1.89, 6.62, 9.52], [-1.89, 3.9, 9.84], [-0.0, 7.99, 11.02], [-1.89, 5.34, 11.0], [0.0, 0.02, 11.0], [-1.89, 4.06, 12.41], [1.89, 6.72, 12.29], [0.0, 5.34, 13.67], [1.89, 8.01, 13.67], [0.0, 8.01, 13.67], [1.89, 6.67, 15.01], [-1.89, 4.0, 15.01], [0.0, 8.01, 16.34], [1.89, 5.34, 16.34], [0.0, 5.34, 16.34], [-1.89, 4.0, 17.68], [1.89, 6.67, 17.68], [0.0, 5.34, 19.01], [1.89, 8.01, 19.01], [0.0, 8.01, 19.01], [1.88, 6.68, 20.33], [-1.89, 4.03, 20.31], [0.03, 7.99, 21.68], [1.88, 5.35, 21.67], [-0.0, 5.32, 21.7], [-1.93, 3.91, 22.9], [1.85, 6.69, 22.95], [0.1, 5.37, 24.45], [-1.86, 2.65, 24.31], [-0.06, 7.97, 24.37], [-1.82, 4.15, 25.39], [0.15, 10.42, 46.49], [0.8, 7.72, 46.11], [-0.71, 8.9, 45.85], [1.47, 4.55, 46.06], [0.27, 5.86, 45.6], [-1.55, 7.21, 45.75], [-1.22, 4.7, 45.19], [-3.01, 6.07, 45.08], [-0.54, 1.99, 44.85], [-1.93, 3.11, 44.63], [0.11, 9.33, 44.28], [0.78, 6.33, 43.94], [-2.59, 5.91, 43.05], [-1.9, 3.1, 42.72], [0.27, 9.52, 42.43], [2.52, 5.15, 42.15], [1.21, 6.36, 42.04], [-0.53, 7.86, 41.93], [-0.23, 5.29, 41.55], [-1.99, 6.78, 41.4], [0.48, 2.67, 41.28], [-1.04, 3.66, 41.06], [-2.67, 4.71, 40.83], [1.79, 7.3, 40.49], [-1.64, 6.59, 39.49], [-0.96, 3.84, 39.16], [-2.59, 4.89, 38.93], [-0.33, 0.54, 38.71], [2.13, 7.1, 38.58], [0.37, 8.59, 38.44], [0.71, 6.03, 38.02], [-1.06, 7.51, 37.88], [1.41, 3.4, 37.75], [-0.11, 4.4, 37.53], [-1.74, 5.44, 37.3], [-1.05, 2.7, 36.96], [-0.71, 7.32, 35.97], [-0.02, 4.57, 35.63], [-1.65, 5.62, 35.4], [0.6, 1.28, 35.18], [-0.71, 2.5, 35.05], [-2.47, 3.99, 34.91], [1.64, 6.76, 34.49], [-0.12, 8.25, 34.35], [2.34, 4.13, 34.22], [0.82, 5.13, 34.0], [-0.81, 6.18, 33.77], [-0.12, 3.43, 33.43], [0.22, 8.05, 32.44], [0.91, 5.3, 32.1], [-0.72, 6.35, 31.87], [-2.24, 7.34, 31.65], [0.22, 3.23, 31.52], [-1.55, 4.74, 31.59], [-1.24, 2.18, 30.89], [0.84, 9.07, 30.9], [3.21, 4.85, 30.81], [1.71, 5.79, 30.47], [0.16, 6.88, 30.16], [0.74, 4.16, 29.89], [-2.39, 4.24, 29.14], [1.84, 5.77, 28.44], [-0.0, 6.86, 28.36], [-1.47, 7.88, 28.32], [1.21, 3.86, 27.82], [-0.47, 5.46, 27.35], [-0.39, 2.92, 27.59], [-2.15, 4.4, 27.31], [-3.48, 5.65, 26.88], [2.57, 6.76, 27.12], [0.97, 7.88, 27.3], [2.02, 6.53, 25.46]], "largest_force_eV_per_A": 0.036}, "notes_on_the_results": {"warnings": ["LaAlO₃'s bare levels, and so the dipole, are those of its partly filled plane, and may be far from a real surface's. So may the line-up, where the crystals hardly bond.", "The joined cell has rearranged, moving an atom of O in AlNbO₄ by 1.9 Å, and another search could end elsewhere.", "The crystals have begun to react or mix, and the values include that. These atoms have lost at least half of their shortest bonds to their own crystal, and are bonded to the other: 1 O of AlNbO₄ (from Nb to Al)."]}, "run_times": ["structure search with the learned potential PET-MAD and D3 (142 atoms): 479 s on 16 vCPUs (AMD EPYC).", "r²SCAN+rVV10 potentials and edges of a bulk crystal in our DFT code, 2 runs (5 to 12 atoms): 4 to 6 s each on 16 vCPUs (AMD EPYC).", "HSE06 band edges of a bulk crystal in our DFT code, 2 runs (5 to 12 atoms): 5 to 10 s each on 16 vCPUs (AMD EPYC).", "r²SCAN+rVV10 relaxation of a slab in our DFT code, 3 runs (70 to 142 atoms): 62 to 530 s each on 16 vCPUs (AMD EPYC, Intel Xeon).", "r²SCAN+rVV10 single point of a slab in our DFT code, 3 runs (70 to 142 atoms): 20 to 234 s each on 16 vCPUs (AMD EPYC, Intel Xeon)."]}